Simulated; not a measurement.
{"film": "amorphous In–Ga oxide (In:Ga = 2:1)", "defect": "one H in an oxygen vacancy", "series": "Single H atoms in oxygen vacancies in amorphous In–Ga oxide (In:Ga = 2:1), from site to site", "method": "Plane-wave PAW DFT in our DFT code, at the one k-point (¼, ¼, ¼) and at the film's own fixed lattice. r²SCAN found the structures, with the middle of a smooth cutoff at 330 eV in the searches and then at 540 eV. HSE06, DD-PBE0 and HISS are single points at those structures, at 510 eV. DD-PBE0 has 1/ε∞ = 0.259 of exact exchange, by the film's calculated ε∞, and HISS is a double range-separated hybrid. An even number of electrons was relaxed without spin, and then tested for a lower magnetic state in r²SCAN, but in the hybrids only at saddles with a narrow gap. \"HSE06, relaxed\" is no single point, but has each structure converged again in HSE06. At each charge DFT relaxed starting structures about the site, and for a full shell that stayed there a learned potential proposed more. The lowest form at the site was taken, which needn't be the lowest in the cell. Where hops were searched, it then settled, step by step, into any lower minimum that it reaches with its electrons kept, either over less than 0.2 eV or, if that minimum is no hop away, by a way no higher than its lowest hop. Values are for the settled form unless they say otherwise. Only forms with the H on metal were searched, and a hydroxyl beside trapped electrons may lie lower. Further electrons count as the defect's if a metal within 4.2 Å of the H has a good share of them, so their trap may be a new bond beside it. Some starts at −1 moved metals or an O by 1 to 3 Å to make room for one, and how fast such a form arises is unknown. The learned potential followed up only the first round of those starts, and only where that gave a new or lower form. A hop moves an O or H by over 1.5 Å to another site, or changes what an H is bonded to. It keeps any trapped electrons at every minimum and saddle on its way, and in r²SCAN has a barrier back of at least 0.15 eV. Its barrier is r²SCAN's highest saddle over the start, with no zero-point energy or correction for images. Where it has several, those within 0.1 eV of that one were tested too, and some lower ones, as where its prefactor is large. Its rate adds the waiting time over any of them that lengthens the wait by a quarter or more in some method. An untested one may still be the slowest. A rate is along that one way, and counts no time in any minimum but the start. A hop's end may fall further. A single hop may be undone, so these aren't the activation energies of diffusion. Climbing-image nudged elastic bands (NEBs) ran towards the likeliest neighbouring minima. A saddle was sought at each hump, and any that converged was relaxed down both sides, until saddles, or NEBs with no hump, joined the two ends, or a few rounds had run. The lowest hops found are given, with each sort of end in turn. Rates are from harmonic transition-state theory with quantum modes and no thermal expansion, times Skodje and Truhlar's tunnelling factor for a parabolic barrier. A prefactor is one saddle's rate divided by exp(−barrier/kT), so it includes the zero-point energy, which the barrier leaves out. Every method's rate has r²SCAN's prefactor, in which any other mode within 15 cm⁻¹ of zero counts as 15. The modes are the whole cell's, at the lower cutoff. Structures and charges are r²SCAN's. In, Ga and Zn count as bonded to O within 2.65, 2.35 and 2.5 Å, and to H within 2.45, 2.2 and 2.25. A bond to O is broken or made if it passes that by 0.15 Å on both sides. Coordinates are in Å from the O, the vacant site, the H or the middle of two H.", "film's_making": "The film is modelled by 8 cubic, periodic and stoichiometric cells of 180 atoms, with no surface and no hydrogen of their own. A learned potential cooled each from a melt, at 10 K/ps from 1,900 to 700 K, at no pressure. r²SCAN relaxed the cells to zero pressure, though a cube keeps a shear stress of about 1 GPa, and aged them: it put a vacancy (neutral, and +2) or a proton at each O, or a hydride beside each metal atom, relaxed, undid that and relaxed again, and kept any form that was over 0.04 eV lower with no O–O or metal–metal bond. A wider search can still find lower ones. A sputtered or ALD film isn't made so, and its structure may differ.", "known_errors": "At 34 sites r²SCAN's search was repeated with twice the effort and another seed. Of their 50 lowest barriers, 37 stayed within 0.05 eV. The rest moved by a median of 24%, and three several-fold, mostly as the defect began in another form. At the full cutoff and with opposite finite differences, 12 hops' r²SCAN prefactors moved by 0.08 of a decade (root mean square; 20%), but the harmonic approximation itself wasn't tested. Converged again in cells eight times as large, in r²SCAN at the lower cutoff, 61 barriers moved by 0.10 eV (root mean square; 12% of their mean), and most where the defect rearranges the film widely. Nine more had saddles whose filled level lay over r²SCAN's conduction edge or within 0.3 eV of it, and at least four of those ionised. Even with their electrons kept at the defect, the nine fell by 25% on average (17% in HSE06 at those structures), and two by over 75%. At the same structures, 31 r²SCAN barriers differed in VASP by 0.05 eV (root mean square; 6%). Against the RPA at the same structures, 36 barriers of defects with H were on average 12% lower in r²SCAN, and 7 to 8% in HSE06 and DD-PBE0, while HISS's scattered by 12%. For 24 of bare vacancies, the root mean square difference was 5% in HSE06 and DD-PBE0, 10% in r²SCAN and 14% in HISS.", "lab_check": "We found no measured barrier or rate that is known to be this defect's, so these values are unchecked. Models of films' anneals and transistors' drift that were built on like calculations have missed their tests against measurements.", "cell": {"atoms": "In48 Ga24 O108", "side_Å": 13.15, "film's_density_g/cm³": 6.44}, "site": "cell 2, site 110 (In2Ga), an O that was chosen at random, apart from its cell's others", "charges": [{"charge": "+1", "start": {"vacant_O_site_in_the_perfect_film": {"its_metals_(and_how_many_O_each_has)": "Ga at 1.81 Å (4 O), In at 2.10 Å (6 O), In at 2.20 Å (6 O)", "Bader_charge_e": -1.31, "electron's_potential_energy_over_the_mean_at_O_eV": 0.4}, "hydrogen_is": "H on metal", "hydrogen": [{"nearest_O_Å": 2.643, "its_metals": "In at 1.82 Å (6 O), In at 2.22 Å (5 O)", "Bader_charge_e": -0.45}]}, "search": "52 relaxations at neighbouring places, 25 NEBs and 33 saddles", "ionising": "It can give electrons to the conduction band, as it becomes a hydroxyl. In r²SCAN the lowest such way found has its top 1.83 eV over the start. That is only an upper bound, and has no rate, since the band lies well over its true edge at this k-point.", "hops": [{"hop": "from H on metal to a hydroxyl", "saddles_on_the_way": 2, "H_moves_Å": [2.19], "film's_change": {"furthest_move": "Ga by 1.19 Å", "move_over_0.5_Å": "1 Ga, 2 O and 1 In", "bonds_broken": "2 In–O and 1 Ga–O", "bonds_made": "5 In–O"}, "saddle": {"its_unstable_mode_moves_most": "H", "hydrogen": [{"nearest_O_Å": 1.329, "next_O_Å": 2.68, "between_those_O_Å": 2.9, "nearest_O's_metals": "Ga at 1.87 Å (4 O), In at 2.15 Å (6 O), In at 2.35 Å (5 O)", "its_metals": "Ga at 1.80 Å (3 O)", "Bader_charge_e": 0.06}], "atoms_within_3.5_Å_of_the_moving_H_xyz": "H 0.00 0.00 0.00; O -1.30 -0.02 -0.29; Ga 1.57 0.83 -0.25; In -0.63 -1.19 -2.21; Ga -2.11 1.63 0.05; O -0.77 -0.23 2.56; In -1.99 -1.67 0.90; O 0.97 2.21 -1.43; O 1.57 2.01 1.27; Ga 0.24 1.40 2.56; In 1.04 -1.57 2.26; O -1.11 2.41 1.44; O -1.09 -2.72 -0.94; O 1.41 -1.31 -2.50; O 3.11 0.29 -1.19; O -0.51 -2.91 1.69", "imaginary_wavenumber_cm⁻¹": 1250}, "end": {"hydrogen_is": "a hydroxyl", "hydrogen": [{"nearest_O_Å": 0.996, "next_O_Å": 2.48, "between_those_O_Å": 2.88, "nearest_O's_metals": "Ga at 1.90 Å (4 O), In at 2.23 Å (6 O), In at 2.52 Å (5 O)", "Bader_charge_e": 0.5}], "trapped_electrons": {"of_the_highest_filled_level": "Ga with 3 O has 21% (and gains 0.83 e), In with 6 O has 9% (and gains 0.25 e)", "closest_of_those_metals": "Ga–In at 3.27 Å, against 3.59 in the perfect film"}}, "end_over_the_start_eV": {"r²SCAN": 0.94, "HSE06": 0.93, "DD-PBE0": 0.95, "HISS": 1.2, "HSE06, relaxed": 0.9}, "barrier_eV": {"r²SCAN": 1.29, "HSE06": 1.37, "DD-PBE0": 1.39, "HISS": 1.64, "HSE06, relaxed": 1.33}, "barrier's_range_across_methods": {"eV": 0.35, "percent_of_their_mean": 25}, "zero-point_change_eV": -0.06, "rates": {"100 °C": {"prefactor_THz": 280.0, "log10_of_the_rate_per_second": {"r²SCAN": -3.0, "HSE06": -4.0, "DD-PBE0": -4.4, "HISS": -7.7, "HSE06, relaxed": -3.5}, "range_in_decades": 4.8, "H's_rate_over_D's": 3.1}, "250 °C": {"prefactor_THz": 110.0, "log10_of_the_rate_per_second": {"r²SCAN": 1.6, "HSE06": 0.9, "DD-PBE0": 0.6, "HISS": -1.8, "HSE06, relaxed": 1.2}, "range_in_decades": 3.4, "H's_rate_over_D's": 2.0}, "400 °C": {"prefactor_THz": 75.0, "log10_of_the_rate_per_second": {"r²SCAN": 4.2, "HSE06": 3.6, "DD-PBE0": 3.5, "HISS": 1.6, "HSE06, relaxed": 3.9}, "range_in_decades": 2.6, "H's_rate_over_D's": 1.7}}}, {"hop": "H moves among the metals", "saddles_on_the_way": 3, "H_moves_Å": [4.0], "film's_change": {"furthest_move": "O by 1.19 Å", "move_over_0.5_Å": "3 O and 1 Ga", "bonds_broken": "2 In–O and 2 Ga–O", "bonds_made": "3 In–O"}, "saddle": {"its_unstable_mode_moves_most": "O", "hydrogen": [{"nearest_O_Å": 2.254, "its_metals": "Ga at 1.61 Å (3 O), In at 2.14 Å (5 O)", "Bader_charge_e": -0.45}], "moving_O's_metals": "Ga at 1.83 Å (3 O), In at 2.11 Å (5 O), In at 2.21 Å (6 O)", "atoms_within_3.5_Å_of_the_moving_O_xyz": "O 0.00 0.00 0.00; Ga 1.08 0.14 1.48; In -1.52 0.92 -1.13; In 1.38 -1.16 -1.28; O -0.66 -0.44 -2.56; O 2.19 -1.23 0.95; H 1.56 1.67 1.52; O 0.47 -2.86 -0.50; O 0.04 2.22 -1.96; O -2.48 1.43 0.80; In -1.57 -2.56 -0.15; O 0.14 0.43 3.03; In 1.53 2.65 -0.38; O -2.29 -1.54 1.66; O 2.05 0.34 -2.51; In -0.95 2.29 2.43", "imaginary_wavenumber_cm⁻¹": 88}, "end": {"hydrogen_is": "H on metal", "hydrogen": [{"nearest_O_Å": 2.412, "its_metals": "Ga at 1.60 Å (3 O), In at 1.89 Å (5 O)", "Bader_charge_e": -0.47}]}, "end_over_the_start_eV": {"r²SCAN": 1.07, "HSE06": 1.18, "DD-PBE0": 1.19, "HISS": 1.32, "HSE06, relaxed": 1.18}, "barrier_eV": {"r²SCAN": 1.3, "HSE06": 1.42, "DD-PBE0": 1.43, "HISS": 1.57, "HSE06, relaxed": 1.43}, "barrier's_range_across_methods": {"eV": 0.27, "percent_of_their_mean": 19}, "zero-point_change_eV": -0.01, "rates": {"100 °C": {"prefactor_THz": 27.0, "log10_of_the_rate_per_second": {"r²SCAN": -4.2, "HSE06": -5.7, "DD-PBE0": -5.8, "HISS": -7.8, "HSE06, relaxed": -5.8}, "range_in_decades": 3.7, "H's_rate_over_D's": 0.8}, "250 °C": {"prefactor_THz": 30.0, "log10_of_the_rate_per_second": {"r²SCAN": 0.9, "HSE06": -0.2, "DD-PBE0": -0.3, "HISS": -1.7, "HSE06, relaxed": -0.3}, "range_in_decades": 2.6, "H's_rate_over_D's": 0.9}, "400 °C": {"prefactor_THz": 32.0, "log10_of_the_rate_per_second": {"r²SCAN": 3.8, "HSE06": 2.9, "DD-PBE0": 2.8, "HISS": 1.7, "HSE06, relaxed": 2.8}, "range_in_decades": 2.0, "H's_rate_over_D's": 0.9}}}, {"hop": "from H on metal to a hydroxyl", "saddles_on_the_way": 2, "H_moves_Å": [2.14], "film's_change": {"furthest_move": "Ga by 1.32 Å", "move_over_0.5_Å": "1 Ga, 1 O and 1 In", "bonds_broken": "1 In–O and 2 Ga–O", "bonds_made": "3 In–O"}, "saddle": {"its_unstable_mode_moves_most": "H", "hydrogen": [{"nearest_O_Å": 1.478, "its_metals": "Ga at 1.91 Å (3 O), In at 2.28 Å (5 O)", "Bader_charge_e": -0.08}], "atoms_within_3.5_Å_of_the_moving_H_xyz": "H 0.00 0.00 0.00; O 1.36 0.34 0.48; Ga -0.93 1.08 -1.27; In -1.54 -1.23 1.14; O 0.60 0.54 -2.31; O -1.04 0.71 2.29; O 0.40 -2.23 1.32; In 0.77 1.72 1.90; O -1.36 2.31 0.08; In 0.21 -1.69 -2.09; O 2.06 -1.63 -1.07; In 2.48 0.49 -1.35; O -0.92 -2.92 -0.88; In 2.59 -1.50 1.12; Ga -2.51 1.69 1.52", "imaginary_wavenumber_cm⁻¹": 1353}, "end": {"hydrogen_is": "a hydroxyl", "hydrogen": [{"nearest_O_Å": 0.974, "next_O_Å": 2.21, "between_those_O_Å": 2.85, "nearest_O's_metals": "In at 2.13 Å (5 O), In at 2.23 Å (5 O), In at 2.30 Å (6 O)", "Bader_charge_e": 0.56}], "trapped_electrons": {"of_the_highest_filled_level": "Ga with 3 O has 23% (and gains 0.72 e), In with 6 O has 12% (and gains 0.36 e)", "closest_of_those_metals": "Ga–In at 3.14 Å, against 3.59 in the perfect film"}}, "end_over_the_start_eV": {"r²SCAN": 0.53, "HSE06": 0.55, "DD-PBE0": 0.57, "HISS": 0.86, "HSE06, relaxed": 0.54}, "barrier_eV": {"r²SCAN": 1.66, "HSE06": 1.78, "DD-PBE0": 1.81, "HISS": 2.13, "HSE06, relaxed": 1.78}, "barrier's_range_across_methods": {"eV": 0.47, "percent_of_their_mean": 26}, "zero-point_change_eV": -0.08, "rates": {"100 °C": {"prefactor_THz": 2100.0, "log10_of_the_rate_per_second": {"r²SCAN": -7.1, "HSE06": -8.7, "DD-PBE0": -9.1, "HISS": -13.5, "HSE06, relaxed": -8.7}, "range_in_decades": 6.3, "H's_rate_over_D's": 4.2}, "250 °C": {"prefactor_THz": 590.0, "log10_of_the_rate_per_second": {"r²SCAN": -1.2, "HSE06": -2.4, "DD-PBE0": -2.7, "HISS": -5.8, "HSE06, relaxed": -2.4}, "range_in_decades": 4.5, "H's_rate_over_D's": 2.1}, "400 °C": {"prefactor_THz": 380.0, "log10_of_the_rate_per_second": {"r²SCAN": 2.1, "HSE06": 1.2, "DD-PBE0": 1.0, "HISS": -1.4, "HSE06, relaxed": 1.3}, "range_in_decades": 3.5, "H's_rate_over_D's": 1.8}}}]}], "note_on_the_runs": "A run of rough relaxations has up to four, with the time of all and the steps of the longest.", "run_times": ["rough r²SCAN relaxations of a search, in our DFT code, 18 runs (180 atoms): 444 to 3,343 s each on 4 vCPUs (AMD EPYC, Intel Xeon).", "rough r²SCAN bands, with their saddles and descents, in our DFT code, 18 runs (180 atoms): 330 to 7,079 s each on 8 vCPUs (AMD EPYC, Intel Xeon).", "rough r²SCAN bands, with their saddles and descents, in our DFT code, 7 runs (180 atoms): 306 to 4,425 s each on 4 vCPUs (AMD EPYC, Intel Xeon).", "r²SCAN saddle search and single point, in our DFT code, 4 runs (180 atoms): 513 to 753 s each on 8 vCPUs (Intel Xeon).", "single points in HSE06, DD-PBE0, HISS, with the search for lower states, in our DFT code, 6 runs (180 atoms): 42 to 56 s each on one H100.", "HSE06 saddle search and single point, in our DFT code, 3 runs (180 atoms): 33 to 36 s each on one H100.", "r²SCAN relaxation and single point, in our DFT code, 3 runs (180 atoms): 454 to 684 s each on 8 vCPUs (Intel Xeon).", "HSE06 relaxation and single point, in our DFT code, 3 runs (180 atoms): 24 to 33 s each on one H100.", "the whole cell's rough r²SCAN force constants, by finite differences, in our DFT code, 4 runs (180 atoms): 212 to 251 s each on one H100."]}